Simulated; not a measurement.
{"formula": "Ca3BiRu4O14", "space_group": "R-3m", "property": "magnetic ordering temperature, exchange couplings and magnons", "method": {"name": "r²SCAN linear response, with a classical Monte Carlo", "program": "The DFT code and UppASD 6.0.2"}, "notes": ["These values belong to the calculated collinear order, which may well not be the real one, and another order would have others.", "The spins are turned slightly, with all the electrons free to relax, and the energy is mapped on E = −Σ J e·e over pairs of unit vectors, so a positive J favours parallel spins.", "The model leaves out anisotropy, which can hold a collinear order against a small gain.", "The Curie–Weiss temperature is much rougher than an ordering temperature, and can have the wrong sign where couplings compete.", "A coupling's neighbours are the number of such pairs that an atom of its first site has, on average.", "An element's sites are numbered as they come in the structure.", "The values leave out spin–orbit coupling.", "The remaining notes are on the crystal's structure and ground state.", "With spin–orbit coupling a gap in r²SCAN is usually too narrow, so it needn't be nearer the real one than the gap without.", "The magnetic orders were compared without spin–orbit coupling, which is strong on Ru, and can change which is lowest.", "r²SCAN can choose the wrong magnetic order, or give one to a crystal that really has none."], "caution": "Some of these results are doubtful; see the notes after them.", "values": {"neel_temperature_K": null, "mean_field_temperature_K": null, "curie_weiss_temperature_K": -557, "model_keeps_the_order": false, "magnon_bandwidth_meV": null, "mean_spins_with_what_they_induce_μB": {"Ru1": 2.52, "Ru2": 1.8}, "chief_couplings": [{"pair": "Ru2–Ru2", "distance_Å": 3.6, "neighbours": 1.33, "spins": "opposed", "J_meV": -28.5}, {"pair": "Ru2–Ru2", "distance_Å": 3.6, "neighbours": 2.67, "spins": "half opposed", "J_meV": -11.1}, {"pair": "Ru2–Ru2", "distance_Å": 6.24, "neighbours": 0.667, "spins": "parallel", "J_meV": -5.5}, {"pair": "Ru2–Ru2", "distance_Å": 6.24, "neighbours": 3.33, "spins": "40% opposed", "J_meV": -3.0}, {"pair": "Ru2–Ru2", "distance_Å": 6.24, "neighbours": 4, "spins": "33% opposed", "J_meV": -0.6}, {"pair": "Ru2–Ru2", "distance_Å": 7.2, "neighbours": 12, "spins": "67% opposed", "J_meV": {"from": -6.2, "to": 1.3}}, {"pair": "Ru1–Ru2", "distance_Å": 3.6, "neighbours": 2, "spins": "opposed", "J_meV": -51.2}, {"pair": "Ru1–Ru2", "distance_Å": 3.6, "neighbours": 4, "spins": "half opposed", "J_meV": -12.4}, {"pair": "Ru1–Ru2", "distance_Å": 6.24, "neighbours": 2, "spins": "opposed", "J_meV": -1.5}, {"pair": "Ru1–Ru2", "distance_Å": 6.24, "neighbours": 4, "spins": "half opposed", "J_meV": -0.7}, {"pair": "Ru1–Ru2", "distance_Å": 6.24, "neighbours": 6, "spins": "parallel", "J_meV": 0.0}]}, "structure": {"cell": {"a": 7.201, "c": 17.653}, "sites": [["Ca", "9d", 0.5, 0, 0.5], ["Bi", "3a", 0, 0, 0], ["Ru", "3b", 0, 0, 0.5], ["Ru", "9e", 0.5, 0, 0], ["O", "6c", 0, 0, 0.1225], ["O", "18h", 0.1314, 0.8686, 0.4403], ["O", "18h", 0.1372, 0.8628, 0.6888]], "relaxed_in": "r²SCAN", "starting_structure": "a guess, made by putting other elements into another crystal's structure, and relaxing or resizing it with learned potentials"}, "ground_state": {"method": "r²SCAN", "program": "dft", "energy_above_hull_meV_per_atom": 0, "magnetic_order": "antiferromagnetic"}, "notes_on_the_results": {"notes": ["In this calculation it is an insulator, with a gap of 0.15 eV. That is judged on a k-mesh, between whose points so narrow a gap may close. The moments on O2 (0.18 μB) and O3 (0.10 μB) count as induced, and not as spins. Induced moments are by Hirshfeld's partitioning.", "All of one atom's couplings add up to: Ru1 +127, Ru2 +82.4 meV. In such a sum each counts as positive where it favours this order. The model fades them out between 7 and 14 Å, and each sum is of the faded ones, though the chief couplings are given whole. Pairs that the crystal's symmetry relates have different couplings in this order, which no Heisenberg model on a rigid lattice would give. The couplings are therefore averaged for all but the magnons, and then add up to: Ru1 +46.8, Ru2 +35.0 meV. In the model, parallel spins lie 93 meV per spin above this order, with the structure held.", "Cooled in UppASD, the model ends in a spiral or canted state, 8.8 meV per spin below this order. That gain is 31.6% of the cooled state's energy. In that state the Ru2–Ru2 pairs at 3.60 Å that are opposed in this order have a mean cosine of +0.08, and the Ru1–Ru2 pairs at 3.60 Å that are parallel in this order have a mean cosine of −0.59.", "In a classical Monte Carlo (UppASD) the cooled state orders at 81 K, against 264 K in mean field. Since that state isn't the collinear order that was calculated, neither of its temperatures is given as a value. Couplings from small turns may not hold so far from the calculated order, so they suggest only that turning some spins would lower it.", "The response is on a k-mesh of 75 points, with a smearing of 0.05 eV. The DFT code warned that this smearing is too wide for a gap on that mesh, so the couplings may be far from those at 0 K.", "With the same couplings, quantum spins that all had one S would have mean-field and Curie–Weiss temperatures (S + 1)/S times as large as these classical ones. But the model's moments differ in size, and if the real spins do too, no such factor holds.", "The remaining notes are on the crystal's structure and ground state.", "In its magnetic order, a distortion shifts atoms by up to 0.05 Å, which is averaged out in the structure that is given.", "Without a U, the gap in r²SCAN of a compound with moments on an open d shell can be several times too narrow."]}, "run_times": {"this_property": ["r²SCAN single point (44 atoms, 36 k-points, spin-polarised, light settings): 20 s on 16 vCPUs (AMD EPYC).", "r²SCAN single point with exchange couplings (44 atoms, 75 k-points, spin-polarised): 49 min on 16 vCPUs (Intel Xeon).", "UppASD, classical Heisenberg Monte Carlo temperature scan with the model's ground state and spin waves (8 spins and 744 couplings per cell, supercells of some thousands of spins): 2.7 min on 2 vCPUs (AMD EPYC).", "Together these used 13 vCPU-hours."]}}